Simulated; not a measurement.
{"film": "amorphous In–Ga–Zn oxide (In:Ga:Zn = 2:2:1)", "defect": "one F in place of an O", "series": "F atoms in place of O in amorphous In–Ga–Zn oxide (In:Ga:Zn = 2:2:1), from site to site", "method": "Plane-wave PAW DFT in our DFT code, at the one k-point (¼, ¼, ¼) and at the film's own fixed lattice. r²SCAN found the structures, with the middle of a smooth cutoff at 330 eV in the searches and then at 540 eV. HSE06, DD-PBE0 and HISS are single points at those structures, at 510 eV. DD-PBE0 has 1/ε∞ = 0.278 of exact exchange, by the film's calculated ε∞, and HISS is a double range-separated hybrid. An even number of electrons was relaxed without spin, and then tested for a lower magnetic state in r²SCAN, but not in the hybrids. \"HSE06, relaxed\" is no single point, but has each structure converged again in HSE06. At each charge DFT relaxed starting structures about the site. Where a first round of those gave a form of the wanted sort, with an even number of electrons, a learned potential proposed more. The lowest form of that sort was taken, which needn't be the lowest in the cell. Where hops were searched, it then settled, step by step, into any lower minimum that it reaches with its charge kept, either over less than 0.2 eV or, if that minimum is no hop away, by a way no higher than its lowest hop. The film wasn't annealed about it. At +1 it's the ion F⁻ at the chosen O's site, or within 2.5 Å of it. At −1, r²SCAN searched for a form that traps two further electrons on metals, of which one lies within 4.2 Å of that site or of the ion. Where there is none, or the level (+1/−1) lies over the conduction edge, it's a shallow donor as far as this search shows, and any such trap is at most metastable. Its starts had the ion at or beside its site, so that form and level are for an ion that has had no time to diffuse away. Parting into a neutral vacancy and a distant ion is often lower, and is estimated apart, where both were calculated. That adds the vacancy's formation energy to that of the added ion that is its cell's lowest in r²SCAN, with no interaction or barrier. Charge 0 wasn't searched, since all three traps of one electron that we tested gave it to the band in a larger cell. A hop moves the defect by over 1.5 Å, or changes which anions are bonded to each other. It keeps its charge all the way, and in r²SCAN has a barrier back of at least 0.15 eV. Ways on which the charge leaves for a band weren't aimed at, and don't count. A move of under 2.5 Å counts only if the ion both loses a metal and gains one. Changing places with an O was hardly searched. A hop may only cross the void that it's in, and leaving that can take several times as much, so the lowest doesn't show how mobile it is. Its hops were aimed at places between the film's atoms. Most leave its own site vacant, though an O may move in. Those by way of a second vacancy, which may be far lower, weren't searched. A hop's barrier is r²SCAN's highest saddle over the start, with no zero-point energy or correction for images. Where it has several, those within 0.1 eV of that one were tested too, and some lower ones, as where its prefactor is large. Its rate adds the waiting time over any of them that lengthens the wait by a quarter or more in some method. An untested one may still be the slowest. A rate is along that one way, and counts no time in any minimum but the start. A hop's end may fall further. A single hop may be undone, so these aren't the activation energies of diffusion. Climbing-image nudged elastic bands (NEBs) ran towards the likeliest neighbouring minima. A saddle was sought at each hump, and any that converged was relaxed down both sides, until saddles, or NEBs with no hump, joined the two ends, or a few rounds had run. The lowest hops found are given, with each sort of end in turn. Rates are from harmonic transition-state theory with quantum modes and no thermal expansion, times Skodje and Truhlar's tunnelling factor for a parabolic barrier. A prefactor is one saddle's rate divided by exp(−barrier/kT), so it includes the zero-point energy, which the barrier leaves out. Every method's rate has r²SCAN's prefactor, in which any other mode within 15 cm⁻¹ of zero counts as 15. The modes are the whole cell's, at the lower cutoff. Structures and charges are r²SCAN's. A way that was still unjoined after a few rounds of NEBs was dropped, unless those put it under every joined hop, in which case more were run. In, Ga and Zn count as bonded to O, F or N within 2.65, 2.35 and 2.5 Å, and to Cl within 0.35 more. Two anions are bonded within 2.1 Å, or 2.3 with Cl. A metal's count of O leaves out an added O₂. Its bond to O is broken or made if it passes that length by 0.15 Å on both sides.", "film's_making": "The film is modelled by 8 cubic, periodic and stoichiometric cells of 168 atoms, with no surface and no hydrogen of their own. A learned potential cooled each from a melt, at 10 K/ps from 1,900 to 700 K, at no pressure. r²SCAN relaxed the cells to zero pressure, though a cube keeps a shear stress of about 1 GPa, and aged them: it put a vacancy (neutral, and +2) or a proton at each O, or a hydride beside each metal atom, relaxed, undid that and relaxed again, and kept any form that was over 0.04 eV lower with no O–O or metal–metal bond. A wider search can still find lower ones. A sputtered or ALD film isn't made so, and its structure may differ.", "known_errors": "At 14 sites of seven such defects in two compositions, r²SCAN's search was repeated with about twice the starts and paths. Two, of F and Cl in an O's place, found lower starts and hadn't ended. Of the others' 14 lowest barriers, eight stayed within 0.05 eV, and six fell, by 3 to 23%, so a lower hop is often missed. Converged again in cells four times as large, in r²SCAN at the lower cutoff, 13 barriers moved by 0.06 eV (root mean square; 4% of their mean), and one of them by about 20%. Another, which moves 26 atoms, didn't converge there. At the same structures, 94 r²SCAN barriers, none of them O₂'s, differed in VASP by 0.05 eV (root mean square; 4% of their mean), and the oxide ion's by 9%. Against the RPA at the same structures, 131 barriers of F, Cl, N₂ and the oxide ion differed by 8% in r²SCAN, 4% in HSE06, 5% in DD-PBE0 and 14% in HISS (root mean squares, over their mean of 1.3 eV). These defects' prefactors weren't tested, and nor was the harmonic approximation.", "lab_check": "We know of no measured barrier or rate that is surely this defect's, so these values are unchecked.", "cell": {"atoms": "In28 Ga28 Zn14 O98", "side_Å": 12.82, "film's_density_g/cm³": 5.88}, "site": "cell 5, site 118 (Ga2Zn), an O that was chosen at random, apart from its cell's others", "charges": [{"charge": "+1", "start": {"it_is": "a fluoride ion", "its_anions": [{"atom": "F", "its_metals_(and_how_many_O_each_has)": "Ga at 1.91 Å (3 O), Ga at 2.08 Å (4 O), Zn at 2.19 Å (3 O)", "Bader_charge_e": -0.79}]}, "search": "18 relaxations at neighbouring places, 14 NEBs and 15 saddles, some of which may be the same", "hops": [{"hop": "F moves to another place", "its_move_Å": 2.79, "its_metals": {"kept": "Ga", "lost": "GaZn", "gained": "InZn"}, "from_its_site_at_the_start_and_the_end_Å": [0.1, 2.8], "an_O_ends_within_1_Å_of_where_it_was": true, "saddles_on_the_way": 1, "film's_change": {"furthest_move": "F by 2.79 Å", "move_over_0.5_Å": "1 F, 2 O, 1 Ga and 1 Zn", "bonds_broken": "3 In–O and 1 Zn–O", "bonds_made": "1 In–O, 1 Ga–O and 1 Zn–O"}, "saddle": {"its_unstable_mode_moves_most": "O", "its_anions": [{"atom": "F", "its_metals_(and_how_many_O_each_has)": "Ga at 1.98 Å (4 O), Ga at 1.98 Å (4 O), In at 2.38 Å (5 O)", "Bader_charge_e": -0.8}], "moving_O's_metals": "Ga at 1.88 Å (4 O), Zn at 1.98 Å (4 O), In at 2.28 Å (5 O), Ga at 2.31 Å (4 O)", "atoms_within_3.5_Å_of_the_moving_O_xyz": "O 0.00 0.00 0.00; Ga -1.37 1.05 0.76; Zn -0.02 -1.97 0.22; In 1.55 1.59 0.54; Ga -0.40 0.29 -2.26; F -1.55 1.47 -1.17; O 1.47 0.31 -2.26; O -0.39 2.65 0.79; O -1.68 0.06 2.37; O 1.45 -2.18 1.54; O 0.47 -3.05 -1.29; O -1.56 -2.74 1.13; O 3.30 0.63 0.32", "imaginary_wavenumber_cm⁻¹": 110}, "end": {"it_is": "a fluoride ion", "its_anions": [{"atom": "F", "its_metals_(and_how_many_O_each_has)": "Ga at 2.07 Å (4 O), Zn at 2.07 Å (3 O), In at 2.22 Å (4 O)", "Bader_charge_e": -0.81}]}, "end_over_the_start_eV": {"r²SCAN": 1.31, "HSE06": 1.36, "DD-PBE0": 1.36, "HISS": 1.39}, "barrier_eV": {"r²SCAN": 1.7, "HSE06": 1.82, "DD-PBE0": 1.85, "HISS": 1.99, "HSE06, relaxed": 1.79}, "barrier's_range_across_methods": {"eV": 0.29, "percent_of_their_mean": 16}, "zero-point_change_eV": -0.03, "rates": {"100 °C": {"prefactor_THz": 210.0, "log10_of_the_rate_per_second": {"r²SCAN": -8.6, "HSE06": -10.3, "DD-PBE0": -10.7, "HISS": -12.5, "HSE06, relaxed": -9.9}, "range_in_decades": 3.9}, "250 °C": {"prefactor_THz": 190.0, "log10_of_the_rate_per_second": {"r²SCAN": -2.1, "HSE06": -3.3, "DD-PBE0": -3.6, "HISS": -4.8, "HSE06, relaxed": -3.0}, "range_in_decades": 2.8}, "400 °C": {"prefactor_THz": 190.0, "log10_of_the_rate_per_second": {"r²SCAN": 1.6, "HSE06": 0.6, "DD-PBE0": 0.4, "HISS": -0.6, "HSE06, relaxed": 0.9}, "range_in_decades": 2.2}}, "notes": ["At the end, relaxing in HSE06 led to another structure, with a move of 0.5 Å, so that has no value."]}], "barriers_of_the_other_hops_that_were_found,_in_r²SCAN_at_the_lower_cutoff_eV": [3.31, 3.51], "notes": ["r²SCAN's search also met a minimum 0.42 eV under the start, with the defect 2.9 Å away and 4 of the atoms moved by over 0.5 Å."]}], "note_on_the_runs": "A run of rough relaxations has up to four, with the time of all and the steps of the longest.", "run_times": ["rough r²SCAN relaxations of a search, in our DFT code, 5 runs (168 atoms): 584 to 1,865 s each on 4 vCPUs (AMD EPYC, Intel Xeon).", "rough r²SCAN bands, with their saddles and descents, in our DFT code, 14 runs (168 atoms): 337 to 7,970 s each on 4 vCPUs (AMD EPYC, Intel Xeon).", "r²SCAN saddle search and single point, in our DFT code (168 atoms): 676 s on 8 vCPUs (Intel Xeon).", "single points in HSE06, DD-PBE0, HISS, with the search for lower states, in our DFT code, 2 runs (168 atoms): 49 to 61 s each on one H100.", "HSE06 saddle search and single point, in our DFT code (168 atoms): 57 s on one H100.", "r²SCAN relaxation and single point, in our DFT code (168 atoms): 603 s on 8 vCPUs (Intel Xeon).", "HSE06 relaxation and single point, in our DFT code (168 atoms): 31 s on one H100.", "the whole cell's rough r²SCAN force constants, by finite differences, in our DFT code, 2 runs (168 atoms): 219 to 271 s each on one H100."]}